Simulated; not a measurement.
{"material": "R-3c AlF₃(01-12) on Pnma SrCaSn(100)", "family": "junctions of semiconductors and insulators", "design": {"substrate": "SrCaSn", "film": "AlF3", "fit": 1}, "method": "One abrupt interface between two stoichiometric slabs in vacuum, at 0 K, with the film strained to the substrate. Indices are on the axes of each space group's standard setting. Each crystal was relaxed beforehand in r²SCAN+rVV10 in VASP. The learned potential PET-MAD ranked its faces and endings, and with D3 chose the arrangement, and but for magnetic metals and some other magnets set the film's thinning and inner displacements and each slab's far face, which DFT holds as they are. r²SCAN+rVV10 in our DFT code (PAW, 480 eV, dipole correction) relaxed up to 6 Å on each side of the interface, and the same atoms of each slab alone, for up to three pairs of endings. The values are those of the pair with the highest work of separation less the cost of its two cuts, which is the potential's less what the bare slabs gain in DFT. Band edges are those of the unstrained bulk crystals in HSE06, plus any spin–orbit shift from r²SCAN in VASP, lined up by the atoms' potentials in each slab's middle, and followed to the interface along any field there.", "check_against_measurements": {"summary": "The valence offsets were compared with published measurements on 103 pairs, whatever face was measured, and the conduction offsets on 40, many of them derived from measured gaps. They were 0.91 and 0.93 eV off (root mean square). Half of the valence offsets were within 0.38 eV, but 19 missed by over 1 eV, and the worst by 3.9 eV. Sorted afterwards, those with a face that is said to be made neutral by a partly filled plane, or with a warning of a field, did no better than predicting no change, and those with a gap of over 6 eV were about 1.2 eV off. The work and the dipole are unchecked. About a fifth of the library was added after this comparison: most of its magnets, ordered alloys and semimetals, every crystal of over 24 atoms, and those with Pr, Nd or a noble gas.", "properties": {"valence offset": {"bar": "missed, with a mean error in a change of 0.92 eV, against a bar of 0.35 and 1.76 for predicting no change", "least_change_taken_as_resolved": "0.95 eV"}, "conduction offset": {"bar": "missed, with a mean error in a change of 0.70 eV, against a bar of 0.35 and 1.42 for predicting no change", "least_change_taken_as_resolved": "0.95 eV"}}}, "known_limit": "Our DFT code often warns that a k-mesh, which is shifted off Γ, lacks the crystal's symmetry. For 107 bulk crystals with that warning, the HSE06 gaps were within 0.1 eV of VASP's. Its effect on the slabs is untested.", "warnings": ["Nothing tests how far the two crystals would react in time, or whether this interface could be grown. Other faces, endings or oxygen contents can give very different values."], "caution": "Some of these results are doubtful; see the notes after them.", "substrate": {"formula": "SrCaSn", "space_group": "Pnma", "lattice_lengths_A": [8.417, 5.141, 9.607], "face": "(100)", "cells_in_the_ending": 1, "outer_planes_before_relaxing": "Sr, Ca at 1.1 Å, Sn₂ at 1.9 Å, Ca at 2.8 Å", "on_the_relaxed_bare_face": "each element's outermost atom lies at a depth of 0.0 Å for Sr, 0.6 Å for Ca and 1.3 Å for Sn", "hse06_gap_eV": 0.62, "r2scan_rvv10_gap_without_spin_orbit_coupling_eV": 0.57, "spin_orbit_coupling_included": true, "bare_ionisation_energy_eV": 2.39, "bare_electron_affinity_eV": 1.77}, "film": {"formula": "AlF3", "space_group": "R-3c", "lattice_lengths_A": [4.795, 4.795, 12.48], "face": "(01-12)", "cells_in_the_ending": 1, "outer_planes_before_relaxing": "F, F₂ at 1.4 Å, Al₂ at 1.7 Å, F₂ at 2.1 Å (the cut goes through a plane of F₂, and leaves it partly filled, with F)", "on_the_relaxed_bare_face": "each element's outermost atom lies at a depth of 0.0 Å for F and 1.6 Å for Al", "note": "The lattice lengths are the unstrained crystal's, and the bare levels the strained film's.", "hse06_gap_eV": 10.75, "r2scan_rvv10_gap_without_spin_orbit_coupling_eV": 9.22, "spin_orbit_coupling_included": false, "bare_ionisation_energy_eV": 13.59, "bare_electron_affinity_eV": 2.85}, "fit": "2 cells of AlF₃(01-12) on 1 of SrCaSn(100), with [01-1-1] along [010], in 49.4 Å² and 132 atoms; the film is strained by +2.9% and +0.2% in the plane and +0.0% along its normal", "values": {"valence_offset_eV": -9.59, "conduction_offset_eV": 0.53, "work_of_separation_J_per_m2": 0.63, "shortest_distance_across_A": 2.23, "interface_dipole_eV": 1.61, "alignment": "straddling (type I), with the lower conduction edge in SrCaSn and the higher valence edge in SrCaSn"}, "standard_errors": {}, "definitions": {"valence_offset_eV": "The film's valence edge less the substrate's.", "conduction_offset_eV": "The film's conduction edge less the substrate's.", "work_of_separation_J_per_m2": "The energy to part the interface into two relaxed slabs, with the film still strained.", "shortest_distance_across_A": "The shortest distance between an atom of the substrate and one of the film.", "interface_dipole_eV": "How far joining raises the film's levels against the substrate's, from where a common vacuum level puts them."}, "search": ["the learned potential PET-MAD, with D3's dispersion, relaxed 32 placings, and has a work of separation of 0.98 J/m² for this one", "SrCaSn ends, before relaxing and in one cell of its face, in Sr, Ca at 1.1 Å, Sn₂ at 1.9 Å, Ca at 2.8 Å", "AlF₃ ends, before relaxing and in one cell of its face, in F, F₂ at 1.4 Å, Al₂ at 1.7 Å, F₂ at 2.1 Å (the cut goes through a plane of F₂, and leaves it partly filled, with F)"], "other_endings": [], "bonding": "shortest distance across 2.23 Å (F–Ca, the film's atom first); contacts within 1.17 times their covalent radii and 0.7 Å of both atoms' shortest: F–Ca 2.0 per nm² at 2.23 Å, F–Sr 2.0 per nm² at 2.35 Å", "structure": {"cell_A": [[5.141, 0.0, 0.0], [0.0, 9.607, 0.0], [0.0, 0.0, 60.48]], "symbols": "Sr Ca Sn Sn Ca Sr Sr Ca Sn Sn Ca Sr Sr Ca Sn Sn Ca Sr Sr Ca Sn Sn Ca Sr Sr Ca Sn Sn Ca Sr Sr Ca Sn Sn Ca Sr F F F Al Al F F F F F F Al Al F F F F F F Al Al F F F F F F Al Al F F F F F F Al Al F F F F F F Al Al F F F F F F Al Al F F F F F F Al Al F F F F F F Al Al F F F F F F Al Al F F F F F F Al Al F F F F F F Al Al F F F", "substrate_atoms": 36, "positions_from_the_learned_potential_A": [[1.28, 7.88, 6.65], [1.28, 3.96, 7.28], [3.86, 5.95, 7.9], [1.28, 1.1, 8.49], [3.86, 9.06, 9.14], [3.86, 3.09, 10.11], [1.29, 6.58, 10.54], [1.28, 0.69, 11.65], [3.86, 8.55, 12.35], [1.29, 3.75, 12.58], [3.86, 5.48, 13.32], [3.86, 1.75, 14.39], [1.29, 7.86, 14.75], [1.29, 4.12, 15.83], [3.86, 5.86, 16.56], [1.29, 1.05, 16.79], [3.86, 8.93, 17.52], [3.86, 3.05, 18.6], [1.29, 6.56, 18.96], [1.29, 0.68, 20.03], [3.86, 8.55, 20.77], [1.29, 3.75, 21.0], [3.86, 5.48, 21.73], [3.86, 1.75, 22.81], [1.29, 7.86, 23.17], [1.29, 4.12, 24.24], [3.86, 5.86, 24.98], [1.29, 1.05, 25.21], [3.86, 8.91, 25.92], [3.86, 3.08, 27.08], [1.28, 6.46, 27.55], [1.28, 0.53, 28.43], [3.85, 8.45, 29.03], [1.29, 3.64, 29.64], [3.85, 5.67, 30.59], [3.85, 1.72, 30.88], [2.32, 8.87, 53.83], [3.39, 2.16, 52.43], [0.76, 2.46, 52.47], [2.23, 8.39, 52.24], [4.79, 1.22, 51.9], [1.03, 0.13, 51.79], [3.73, 9.42, 51.76], [4.75, 1.75, 50.25], [2.16, 3.18, 50.39], [0.6, 9.42, 48.92], [3.18, 0.23, 48.93], [4.66, 1.22, 48.54], [2.09, 8.42, 48.62], [3.58, 2.64, 48.25], [1.01, 2.2, 48.23], [2.0, 8.91, 46.85], [4.55, 0.75, 46.85], [2.96, 2.2, 45.46], [0.4, 2.63, 45.46], [1.89, 8.43, 45.12], [4.45, 1.22, 45.12], [0.81, 0.24, 44.8], [3.38, 9.41, 44.78], [4.36, 1.7, 43.39], [1.77, 3.15, 43.39], [0.19, 9.41, 42.0], [2.77, 0.23, 42.0], [4.25, 1.22, 41.66], [1.68, 8.43, 41.66], [3.17, 2.64, 41.34], [0.61, 2.2, 41.32], [1.59, 8.91, 39.94], [4.14, 0.75, 39.93], [2.59, 2.21, 38.51], [0.01, 2.61, 38.51], [1.49, 8.41, 38.27], [4.06, 1.2, 38.22], [0.39, 0.19, 37.82], [2.95, 9.42, 37.81], [3.98, 1.72, 36.4], [1.41, 3.07, 36.5], [5.11, 9.51, 35.04], [2.42, 0.21, 35.03], [3.91, 1.24, 34.68], [1.35, 3.59, 34.87], [2.73, 2.64, 34.26], [0.22, 2.36, 34.26], [3.86, 0.71, 33.03], [2.32, 4.07, 53.83], [3.39, 6.96, 52.43], [0.76, 7.27, 52.47], [2.23, 3.59, 52.24], [4.79, 6.03, 51.9], [1.03, 4.93, 51.79], [3.73, 4.62, 51.76], [4.75, 6.55, 50.25], [2.16, 7.98, 50.39], [0.6, 4.62, 48.92], [3.18, 5.04, 48.93], [4.66, 6.02, 48.54], [2.09, 3.62, 48.62], [3.58, 7.45, 48.25], [1.01, 7.01, 48.23], [2.0, 4.1, 46.85], [4.55, 5.55, 46.85], [2.96, 7.01, 45.46], [0.4, 7.44, 45.46], [1.89, 3.62, 45.12], [4.45, 6.03, 45.12], [0.81, 5.05, 44.8], [3.38, 4.6, 44.78], [4.36, 6.5, 43.39], [1.77, 7.95, 43.39], [0.19, 4.61, 42.0], [2.77, 5.04, 42.0], [4.25, 6.03, 41.66], [1.68, 3.62, 41.66], [3.17, 7.45, 41.34], [0.61, 7.01, 41.32], [1.59, 4.1, 39.94], [4.14, 5.55, 39.93], [2.6, 7.01, 38.52], [0.01, 7.41, 38.5], [1.49, 3.62, 38.26], [4.06, 6.0, 38.21], [0.39, 5.0, 37.81], [2.95, 4.61, 37.81], [3.98, 6.46, 36.36], [1.42, 7.83, 36.53], [5.12, 4.71, 34.88], [2.44, 5.0, 34.9], [3.92, 6.08, 34.59], [1.35, 8.4, 34.93], [2.73, 7.48, 34.3], [0.22, 7.2, 34.26], [3.86, 5.68, 32.89]], "relaxed_positions_A": [[1.28, 7.88, 6.65], [1.28, 3.96, 7.28], [3.86, 5.95, 7.9], [1.28, 1.1, 8.49], [3.86, 9.06, 9.14], [3.86, 3.09, 10.11], [1.29, 6.58, 10.54], [1.28, 0.69, 11.65], [3.86, 8.55, 12.35], [1.29, 3.75, 12.58], [3.86, 5.48, 13.32], [3.86, 1.75, 14.39], [1.29, 7.86, 14.75], [1.29, 4.12, 15.83], [3.86, 5.86, 16.56], [1.29, 1.05, 16.79], [3.86, 8.93, 17.52], [3.86, 3.05, 18.6], [1.29, 6.56, 18.96], [1.29, 0.68, 20.03], [3.86, 8.55, 20.77], [1.29, 3.75, 21.0], [3.86, 5.48, 21.73], [3.86, 1.75, 22.81], [1.29, 7.86, 23.17], [1.29, 4.12, 24.24], [3.86, 5.86, 24.98], [1.29, 1.05, 25.21], [3.86, 8.89, 25.93], [3.86, 3.04, 27.02], [1.28, 6.5, 27.53], [1.29, 0.51, 28.44], [3.86, 8.48, 29.05], [1.29, 3.67, 29.71], [3.85, 5.67, 30.49], [3.86, 1.73, 30.85], [2.3, 8.85, 53.65], [3.37, 2.14, 52.24], [0.75, 2.44, 52.28], [2.21, 8.37, 52.05], [4.77, 1.2, 51.71], [1.01, 0.11, 51.61], [3.71, 9.4, 51.58], [4.73, 1.73, 50.06], [2.14, 3.16, 50.2], [0.58, 9.4, 48.74], [3.16, 0.21, 48.74], [4.64, 1.2, 48.36], [2.07, 8.4, 48.44], [3.56, 2.62, 48.07], [0.99, 2.18, 48.05], [1.98, 8.89, 46.66], [4.53, 0.73, 46.66], [2.94, 2.19, 45.27], [0.38, 2.61, 45.27], [1.87, 8.41, 44.93], [4.44, 1.2, 44.93], [0.79, 0.22, 44.61], [3.36, 9.39, 44.59], [4.35, 1.68, 43.21], [1.75, 3.13, 43.2], [0.17, 9.39, 41.81], [2.75, 0.21, 41.82], [4.24, 1.2, 41.48], [1.66, 8.41, 41.48], [3.16, 2.62, 41.15], [0.59, 2.18, 41.13], [1.57, 8.89, 39.75], [4.12, 0.73, 39.75], [2.59, 2.21, 38.33], [0.02, 2.59, 38.32], [1.49, 8.39, 38.06], [4.06, 1.2, 38.01], [0.38, 0.17, 37.69], [2.95, 9.4, 37.68], [3.98, 1.65, 36.27], [1.41, 3.19, 36.25], [5.08, 9.43, 34.95], [2.4, 0.18, 34.93], [3.92, 1.18, 34.53], [1.36, 3.6, 34.48], [2.81, 2.59, 34.19], [0.24, 2.23, 34.2], [3.85, 0.62, 32.92], [2.3, 4.05, 53.65], [3.37, 6.94, 52.24], [0.75, 7.25, 52.28], [2.21, 3.57, 52.05], [4.77, 6.01, 51.71], [1.01, 4.91, 51.61], [3.71, 4.6, 51.58], [4.73, 6.53, 50.06], [2.14, 7.96, 50.2], [0.58, 4.6, 48.74], [3.16, 5.02, 48.74], [4.64, 6.0, 48.36], [2.07, 3.6, 48.44], [3.56, 7.43, 48.07], [0.99, 6.99, 48.05], [1.98, 4.08, 46.66], [4.53, 5.53, 46.66], [2.94, 6.99, 45.27], [0.38, 7.42, 45.27], [1.87, 3.6, 44.93], [4.44, 6.01, 44.93], [0.79, 5.03, 44.61], [3.36, 4.59, 44.59], [4.35, 6.48, 43.21], [1.75, 7.93, 43.2], [0.17, 4.59, 41.81], [2.75, 5.02, 41.82], [4.24, 6.01, 41.48], [1.66, 3.6, 41.48], [3.16, 7.43, 41.15], [0.59, 6.99, 41.13], [1.57, 4.08, 39.75], [4.12, 5.53, 39.75], [2.6, 7.0, 38.38], [0.01, 7.39, 38.37], [1.49, 3.61, 38.0], [4.06, 6.0, 37.98], [0.38, 5.0, 37.68], [2.96, 4.61, 37.66], [3.99, 6.45, 36.22], [1.42, 7.83, 36.37], [5.07, 4.68, 34.74], [2.45, 5.01, 34.75], [3.92, 6.04, 34.4], [1.35, 8.38, 34.73], [2.77, 7.48, 34.19], [0.25, 7.14, 34.14], [3.85, 5.7, 32.72]], "largest_force_eV_per_A": 0.096}, "notes_on_the_results": {"warnings": ["AlF₃'s bare levels, and so the dipole, are those of its partly filled plane, and may be far from a real surface's. So may the line-up, where the crystals hardly bond."]}, "run_times": ["structure search with the learned potential PET-MAD and D3 (132 atoms): 1,121 s on 16 vCPUs (AMD EPYC).", "r²SCAN+rVV10 potentials and edges of a bulk crystal in our DFT code, 2 runs (8 to 12 atoms): 9 to 11 s each on 16 vCPUs (AMD EPYC).", "HSE06 band edges of a bulk crystal in our DFT code, 2 runs (8 to 12 atoms): 10 to 14 s each on 16 vCPUs (AMD EPYC, Intel Xeon).", "r²SCAN+rVV10 relaxation of a slab in our DFT code, 3 runs (36 to 132 atoms): 57 to 803 s each on 16 vCPUs (AMD EPYC).", "r²SCAN+rVV10 single point of a slab in our DFT code, 3 runs (36 to 132 atoms): 16 to 135 s each on 16 vCPUs (AMD EPYC)."]}